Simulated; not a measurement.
{"subject": "Diffusion of F as an interstitial along the (101)[010] symmetric tilt boundary of CuAl2 (θ phase)", "series": ["Interstitials diffusing along the (101)[010] symmetric tilt boundary of CuAl2 (θ phase), in which the moving element changes", "Diffusion of F as an interstitial along grain boundaries of CuAl2 (θ phase), in which the boundary changes"], "method": "Plane-wave PAW r²SCAN, at a cutoff of 570 eV, with no spin–orbit coupling, zero-point energy, tunnelling or entropy. The periodic cell has 168 sites and one defect, 9.8 Å from its images. Its size is fixed, as are the atoms at its second boundary, 13.3 Å away. The perfect crystal's cell has 96 sites, and meshes that are about as dense. A learned potential proposed the defect's forms and the hops between them, some of several atoms at once, within about 4.5 Å of the boundary. An optimiser of ours then relaxed on r²SCAN's forces the forms that might be lowest, and the forms and saddles of the lowest routes, aiming at 0.03 eV/Å, on 4 k-points and with a Gaussian smearing of 0.25 eV. Those runs had no spin. Hops in which atoms pass from site to site in a ring round the cell, or that take an antisite about half its width from the rest of the defect, were left out. Each relaxed hop was traced from end to end, in steps that move no atom by more than about 1 Å, so a short one may have no points but its ends and its top. No frequencies were calculated. Each energy is a single point on 23 k-points, with a search for lower electronic states, extrapolated from a smearing of 0.15 eV. There the program solves a few k-points and interpolates to the rest, and the search's trials take a coarser mesh. The other methods are such single points on r²SCAN's deciding structures, on 23 k-points, scaled to their own volume of CuAl2: PBEsol (510 eV, lengths × 1.0011) and RPBE (510 eV, lengths × 1.0199). Lengths, charges and moments are r²SCAN's. A route is a chain of hops that carries F on without end, at least partly along the named direction, and its migration barrier is its highest point over that defect's lowest form. Each migration barrier counts from the lowest state in its own cell, so where the boundary binds the mover it can have a higher one than the crystal and still carry more.", "known_errors": "In random cases without a gap, a second search, twice as hard and on another potential, changed the easiest direction's value by 0.03 eV on average (2% of the mean value), and by over 0.1 eV in 4 of 32, and the other direction's by 0.02 eV on average (1% of the mean value), and by over 0.1 eV in 3 of 32. In tests, mostly of metals' grain boundaries, a new search in a cell of about twice the area changed the easiest direction's value by 0.15 eV on average (8% of the mean value), and by over 0.1 eV in 7 of 12, and the other direction's by 0.13 eV on average (6% of the mean value), and by over 0.1 eV in 3 of 11. One ordered boundary or interface at 0 K isn't a real one, which is more disordered and has many routes.", "lab_check": "Too few measurements could be compared to pass or fail our migration barriers in conducting compounds. The mean error of r²SCAN was 1.56 eV for 3 loosely measured activation energies of guests in films of TiN (205% of their size, with all of ours too high). Such measurements disagree widely, and a film may have open gaps between its grains.", "clean_boundary": {"method": "r²SCAN", "crystal": "θ phase", "disorientation_deg": 77.37, "energy_J_m2": 0.232, "excess_volume_A": 0.16, "work_of_separation_J_m2": 2.21, "roomiest_hole_radius_A": 1.97, "roomiest_hole_radius_in_the_bulk_A": 1.85, "repeat_in_coincidence_cells": 1, "found_by": "A search of 2,770 trials on interatomic potentials, ranked by the learned PET-MAD, varied the grains' slide, the boundary's number of atoms and its repeat, at the crystal's composition. r²SCAN relaxed the lowest candidates, and this is the lowest of those that ended soundly, or the simplest that ties with it. Another form lies within 3% of its energy."}, "in_the_perfect_crystal": [{"defect": "F as an interstitial", "searched": {"PET-MAD": {"starts": 27, "forms": 2, "paths": 20}, "r²SCAN": {"forms": 1, "paths": 1}}, "forms": [{"form": "A", "F": {"neighbours_A": {"Al": [1.77, 1.77]}, "next_atom_beyond_those_A": 2.86, "Voronoi_volume_A3": 12.7, "Bader_charge_e": -1.06}, "over_the_lowest_form_eV": {"r²SCAN": 0.0}}], "main_hops": [{"hop": 1, "between_forms": ["A", "A"], "atoms_that_move_A": [["F", 2.4]], "F_at_the_top": {"neighbours_A": {"Al": [2.09, 2.1, 2.1, 2.11]}, "next_atom_beyond_those_A": 3.04, "Voronoi_volume_A3": 12.7}, "top_over_its_two_ends_eV": {"r²SCAN": [0.26, 0.26]}, "top_over_the_lowest_form_eV": {"r²SCAN": 0.26}}], "lowest_route_in_any_direction": {"hops_in_a_repeat": 2, "repeat_A": 4.8, "highest_hop": 1, "migration_barrier_eV": {"r²SCAN": 0.26, "PBEsol": 0.24, "RPBE": 0.27}}}], "at_the_boundary": [{"defect": "F as an interstitial", "searched": {"PET-MAD": {"starts": 102, "forms": 8, "paths": 132}, "r²SCAN": {"forms": 2, "paths": 2, "further_tops_looked_at": 1}}, "forms": [{"form": "A", "F": {"height_A": 0.29, "neighbours_A": {"Al": [1.8, 1.89]}, "next_atom_beyond_those_A": 2.64, "Voronoi_volume_A3": 14.5}, "over_the_lowest_form_eV": {"r²SCAN": 0.0}}, {"form": "B", "F": {"height_A": 0.97, "neighbours_A": {"Al": [1.87, 1.89]}, "next_atom_beyond_those_A": 2.28, "Voronoi_volume_A3": 12.6}, "over_the_lowest_form_eV": {"r²SCAN": 1.37}}], "main_hops": [{"hop": 1, "between_forms": ["A", "B"], "atoms_that_move_A": [["F", 2.7]], "F_at_the_top": {"height_A": 1.06, "neighbours_A": {"Al": [1.79]}, "next_atom_beyond_those_A": 2.32, "Voronoi_volume_A3": 13.2}, "top_over_its_two_ends_eV": {"r²SCAN": [1.46, 0.08]}, "top_over_the_lowest_form_eV": {"r²SCAN": 1.46}}, {"hop": 2, "between_forms": ["A", "B"], "atoms_that_move_A": [["F", 2.8]], "F_at_the_top": {"height_A": 0.85, "neighbours_A": {"Al": [1.77]}, "next_atom_beyond_those_A": 2.18, "Voronoi_volume_A3": 12.7}, "top_over_its_two_ends_eV": {"r²SCAN": [1.68, 0.31]}, "top_over_the_lowest_form_eV": {"r²SCAN": 1.68}}], "lowest_route_along_[010]": {"hops_in_a_repeat": 2, "repeat_A": {"[010]": 3.0, "[-101]": 3.84}, "highest_hop": 2, "migration_barrier_eV": {"r²SCAN": 1.68, "PBEsol": 1.46, "RPBE": 1.39}}, "lowest_route_along_[-101]": {"hops_in_a_repeat": 2, "repeat_A": {"[010]": 3.0, "[-101]": 3.84}, "highest_hop": 2, "migration_barrier_eV": {"r²SCAN": 1.68, "PBEsol": 1.46, "RPBE": 1.39}}}], "result": {"in the perfect crystal": {"migration_barrier_eV": {"r²SCAN": 0.26, "PBEsol": 0.24, "RPBE": 0.27}}, "along [010]": {"migration_barrier_eV": {"r²SCAN": 1.68, "PBEsol": 1.46, "RPBE": 1.39}}, "along [-101]": {"migration_barrier_eV": {"r²SCAN": 1.68, "PBEsol": 1.46, "RPBE": 1.39}}, "segregation_energy_eV_negative_if_bound": {"r²SCAN": -0.65, "PBEsol": -0.47, "RPBE": -0.51}, "easiest_top_over_the_lowest_state_in_the_perfect_crystal_eV": {"r²SCAN": 1.03, "PBEsol": 0.99, "RPBE": 0.88}, "easiest_direction_less_the_perfect_crystal_eV": {"r²SCAN": 1.43, "PBEsol": 1.22, "RPBE": 1.12}, "agreement": "The methods agree on the sign. In r²SCAN, PBEsol and RPBE the migration barrier is higher along the boundary. They span 0.31 eV, or 22% of the largest.", "with_the_segregation_energy_counted": {"about": "That difference plus the segregation energy is the change in the activation energy of the flux that this defect carries, while it's dilute and in equilibrium with the perfect crystal. A strongly bound one soon fills its sites, and then gains less. Another defect may carry more.", "easiest_direction_less_the_perfect_crystal_eV": {"r²SCAN": 0.78, "PBEsol": 0.75, "RPBE": 0.61}, "agreement": "The methods agree on the sign. In r²SCAN, PBEsol and RPBE that flux has a higher activation energy along the boundary. They span 0.17 eV, or 22% of the largest."}, "log10_rates": {"about": "The common logarithm of (kT/h) exp(−E/kT), per second, with that migration barrier as E. The prefactor is assumed, and entropies and correlation are left out, so it may be off by a few powers of ten. It's for a defect that is already there.", "at_100_C": {"easiest direction": {"r²SCAN": -9.8, "PBEsol": -6.8, "RPBE": -5.9, "spread": 3.9}, "perfect crystal": {"r²SCAN": 9.4, "PBEsol": 9.6, "RPBE": 9.2, "spread": 0.4}}, "at_400_C": {"easiest direction": {"r²SCAN": 0.6, "PBEsol": 2.2, "RPBE": 2.7, "spread": 2.1}, "perfect crystal": {"r²SCAN": 11.2, "PBEsol": 11.4, "RPBE": 11.1, "spread": 0.3}}}}, "structures": {"of": "F as an interstitial, at the boundary, relaxed in r²SCAN", "cell_A": [[9.0021, -3.8423, 0.0], [6.0014, 7.6847, 0.0], [0.0, 0.0, 26.5595]], "boundary_at_z_A": 13.28, "symbols": "Al Al Cu Al Cu Cu Al Al Al Cu Al Cu Cu Al Al Al Cu Al Cu Cu Al Al Al Cu Al Cu Cu Al Al Al Cu Al Al Cu Al Al Cu Al Al Cu Al Al Cu Al Al Al Cu Al Cu Al Al Cu Al Al Cu Al Al Cu Al Al Cu Al Al Al Al Cu Al Al Cu Al Al Cu Al Al Cu Al Al Cu Al Al Al Cu Al Cu Al Al Cu Al Al Cu Al Al Cu Al Al Cu Al Al Al Al Cu Al Al Cu Al Al Cu Al Al Cu Al Al Cu Al Al Al Cu Al Cu Al Al Cu Al Al Cu Al Al Cu Al Al Cu Al Al Al Al Cu Al Al Cu Al Al Cu Al Al Cu Al Al Cu Al Al Al Cu Al Cu Al Al Cu Al Al Cu Al Al Cu Al Al Cu Al Al F", "lowest_form_A": [[1.08, 3.94, 0.0], [-2.0, 4.81, 0.0], [0.04, 6.2, 0.0], [-0.94, 2.45, 1.57], [-0.03, 0.06, 1.96], [-0.03, 0.06, 24.6], [-0.94, 2.45, 24.99], [7.08, 3.94, 0.0], [4.01, 4.81, 0.0], [6.04, 6.2, 0.0], [5.07, 2.45, 1.57], [5.97, 0.06, 1.96], [5.97, 0.06, 24.6], [5.07, 2.45, 24.99], [4.08, 7.78, 0.0], [1.0, 8.65, 0.0], [3.04, 10.04, 0.0], [2.07, 6.29, 1.57], [2.97, 3.9, 1.96], [2.97, 3.9, 24.6], [2.07, 6.29, 24.99], [10.08, 7.78, 0.0], [7.01, 8.65, 0.0], [9.04, 10.04, 0.0], [8.07, 6.29, 1.57], [8.97, 3.9, 1.96], [8.97, 3.9, 24.6], [8.07, 6.29, 24.99], [-0.9, 5.43, 2.37], [0.97, 3.92, 3.5], [0.0, 1.59, 3.81], [-2.04, 3.08, 4.17], [-0.95, 5.43, 5.36], [0.01, 3.08, 5.69], [2.06, 4.58, 6.03], [-2.03, 3.09, 7.23], [0.02, 4.59, 7.57], [0.97, 2.24, 7.9], [2.09, 4.57, 9.03], [0.02, 6.1, 9.46], [-0.94, 3.74, 9.75], [0.93, 2.27, 10.92], [0.01, 7.65, 11.36], [1.35, 5.59, 11.48], [-1.35, 3.54, 13.34], [2.14, 2.73, 13.28], [-0.02, 1.51, 13.29], [1.11, 5.4, 14.94], [0.0, 7.65, 15.23], [0.92, 2.25, 15.67], [-0.97, 3.73, 16.82], [-0.0, 6.08, 17.08], [2.04, 4.58, 17.49], [0.96, 2.25, 18.67], [-0.0, 4.59, 19.0], [-2.05, 3.09, 19.34], [2.04, 4.58, 20.53], [-0.0, 3.09, 20.87], [-0.96, 5.43, 21.2], [-2.05, 3.08, 22.39], [-0.01, 1.59, 22.76], [0.96, 3.92, 23.07], [-0.9, 5.43, 24.2], [5.1, 5.43, 2.36], [6.97, 3.92, 3.5], [6.01, 1.59, 3.81], [3.96, 3.08, 4.17], [5.05, 5.43, 5.36], [6.01, 3.08, 5.69], [8.06, 4.58, 6.03], [3.98, 3.09, 7.22], [6.03, 4.58, 7.56], [6.98, 2.24, 7.91], [8.06, 4.59, 9.09], [6.02, 6.1, 9.43], [5.08, 3.74, 9.76], [6.95, 2.23, 10.92], [6.04, 7.65, 11.31], [6.98, 5.36, 11.64], [4.9, 3.77, 13.32], [7.61, 3.29, 13.29], [5.93, 1.51, 13.3], [6.96, 5.34, 14.94], [6.03, 7.64, 15.27], [6.9, 2.25, 15.67], [5.04, 3.75, 16.8], [5.99, 6.1, 17.14], [8.04, 4.59, 17.48], [6.97, 2.25, 18.66], [6.0, 4.59, 19.0], [3.97, 3.08, 19.34], [8.05, 4.58, 20.53], [6.0, 3.08, 20.87], [5.04, 5.43, 21.2], [3.96, 3.08, 22.39], [6.0, 1.59, 22.75], [6.96, 3.92, 23.07], [5.1, 5.43, 24.2], [2.1, 9.27, 2.36], [3.97, 7.77, 3.5], [3.0, 5.43, 3.81], [0.96, 6.93, 4.17], [2.05, 9.27, 5.36], [3.01, 6.93, 5.69], [5.06, 8.43, 6.03], [0.97, 6.93, 7.23], [3.02, 8.43, 7.56], [3.99, 6.09, 7.88], [5.06, 8.45, 9.1], [3.01, 9.93, 9.46], [2.06, 7.63, 9.75], [3.99, 6.1, 10.87], [3.07, 11.47, 11.34], [3.93, 9.06, 11.71], [1.91, 7.63, 13.37], [4.97, 6.81, 13.29], [3.01, 5.35, 13.3], [3.92, 9.05, 14.9], [3.02, 11.46, 15.26], [3.93, 6.09, 15.67], [2.03, 7.6, 16.79], [2.99, 9.93, 17.13], [5.04, 8.44, 17.49], [3.96, 6.08, 18.68], [2.99, 8.42, 19.0], [0.95, 6.93, 19.33], [5.04, 8.43, 20.53], [3.0, 6.93, 20.88], [2.04, 9.27, 21.21], [0.95, 6.93, 22.39], [3.0, 5.43, 22.75], [3.96, 7.76, 23.07], [2.1, 9.27, 24.2], [8.1, 9.27, 2.36], [9.97, 7.77, 3.5], [9.0, 5.43, 3.81], [6.96, 6.93, 4.17], [8.05, 9.28, 5.36], [9.01, 6.93, 5.69], [11.06, 8.42, 6.03], [6.97, 6.94, 7.22], [9.02, 8.43, 7.56], [9.97, 6.09, 7.9], [11.07, 8.43, 9.09], [9.03, 9.93, 9.44], [8.04, 7.62, 9.76], [9.91, 6.11, 10.89], [9.06, 11.47, 11.32], [9.98, 9.09, 11.65], [7.91, 7.61, 13.32], [10.91, 6.8, 13.29], [8.96, 5.39, 13.29], [9.96, 9.08, 14.93], [9.02, 11.47, 15.25], [9.89, 6.11, 15.69], [8.03, 7.62, 16.82], [9.01, 9.94, 17.13], [11.05, 8.43, 17.5], [9.95, 6.08, 18.67], [9.0, 8.43, 19.01], [6.96, 6.93, 19.35], [11.05, 8.43, 20.53], [9.0, 6.93, 20.88], [8.04, 9.28, 21.21], [6.95, 6.93, 22.39], [9.0, 5.43, 22.76], [9.97, 7.77, 23.06], [8.1, 9.27, 24.2], [0.0, 4.7, 13.57]], "top_of_the_easiest_route_A": [[1.08, 3.94, 0.0], [-2.0, 4.81, 0.0], [0.04, 6.2, 0.0], [-0.94, 2.45, 1.57], [-0.03, 0.06, 1.96], [-0.03, 0.06, 24.6], [-0.94, 2.45, 24.99], [7.08, 3.94, 0.0], [4.01, 4.81, 0.0], [6.04, 6.2, 0.0], [5.07, 2.45, 1.57], [5.97, 0.06, 1.96], [5.97, 0.06, 24.6], [5.07, 2.45, 24.99], [4.08, 7.78, 0.0], [1.0, 8.65, 0.0], [3.04, 10.04, 0.0], [2.07, 6.29, 1.57], [2.97, 3.9, 1.96], [2.97, 3.9, 24.6], [2.07, 6.29, 24.99], [10.08, 7.78, 0.0], [7.01, 8.65, 0.0], [9.04, 10.04, 0.0], [8.07, 6.29, 1.57], [8.97, 3.9, 1.96], [8.97, 3.9, 24.6], [8.07, 6.29, 24.99], [-0.91, 5.44, 2.37], [0.96, 3.93, 3.5], [-0.01, 1.59, 3.8], [-2.05, 3.09, 4.16], [-0.97, 5.44, 5.34], [-0.0, 3.09, 5.68], [2.04, 4.59, 6.02], [-2.06, 3.1, 7.2], [-0.01, 4.6, 7.54], [0.96, 2.25, 7.9], [2.06, 4.62, 9.06], [-0.02, 6.1, 9.43], [-0.96, 3.73, 9.71], [0.92, 2.17, 10.89], [-0.17, 7.84, 11.11], [0.78, 4.8, 11.5], [-1.03, 3.7, 13.5], [1.94, 2.94, 13.3], [-0.01, 1.44, 13.29], [0.96, 5.14, 14.98], [0.04, 7.6, 15.25], [0.97, 2.21, 15.68], [-0.92, 3.73, 16.81], [0.04, 6.08, 17.13], [2.09, 4.56, 17.51], [1.0, 2.23, 18.68], [0.03, 4.58, 19.01], [-2.02, 3.09, 19.36], [2.07, 4.58, 20.53], [0.02, 3.08, 20.88], [-0.94, 5.42, 21.21], [-2.03, 3.08, 22.39], [0.01, 1.59, 22.76], [0.97, 3.92, 23.07], [-0.9, 5.43, 24.2], [5.1, 5.43, 2.36], [6.96, 3.93, 3.49], [5.99, 1.6, 3.8], [3.95, 3.09, 4.17], [5.03, 5.44, 5.35], [5.99, 3.09, 5.68], [8.02, 4.6, 6.02], [3.94, 3.1, 7.23], [5.96, 4.61, 7.55], [6.94, 2.24, 7.88], [8.02, 4.64, 8.94], [5.98, 6.09, 9.46], [5.02, 3.77, 9.75], [6.87, 2.24, 10.87], [6.03, 7.62, 11.33], [6.88, 5.31, 11.74], [4.95, 3.7, 13.37], [7.82, 3.13, 13.24], [6.04, 1.45, 13.28], [7.0, 5.28, 14.89], [6.08, 7.61, 15.28], [6.99, 2.21, 15.62], [5.11, 3.7, 16.8], [6.04, 6.07, 17.13], [8.08, 4.58, 17.48], [7.0, 2.24, 18.67], [6.03, 4.58, 19.0], [3.99, 3.08, 19.35], [8.07, 4.57, 20.54], [6.02, 3.08, 20.88], [5.06, 5.42, 21.21], [3.97, 3.08, 22.4], [6.01, 1.59, 22.76], [6.97, 3.92, 23.07], [5.1, 5.43, 24.2], [2.09, 9.28, 2.36], [3.96, 7.77, 3.49], [2.99, 5.44, 3.8], [0.95, 6.93, 4.17], [2.04, 9.29, 5.35], [2.99, 6.94, 5.68], [5.04, 8.43, 6.03], [0.94, 6.94, 7.19], [3.0, 8.45, 7.55], [3.95, 6.11, 7.89], [5.04, 8.44, 9.09], [3.02, 9.95, 9.45], [2.0, 7.64, 9.71], [3.86, 6.11, 10.92], [3.06, 11.45, 11.33], [3.92, 9.03, 11.7], [2.16, 7.63, 13.9], [4.95, 6.79, 13.31], [3.05, 5.29, 13.37], [4.1, 9.16, 14.98], [3.04, 11.47, 15.29], [3.95, 6.06, 15.7], [2.07, 7.59, 16.82], [3.04, 9.94, 17.16], [5.09, 8.42, 17.51], [3.99, 6.07, 18.68], [3.03, 8.42, 19.01], [0.98, 6.92, 19.35], [5.07, 8.42, 20.54], [3.02, 6.92, 20.88], [2.06, 9.26, 21.21], [0.97, 6.93, 22.39], [3.01, 5.43, 22.76], [3.97, 7.76, 23.07], [2.1, 9.27, 24.2], [8.09, 9.28, 2.36], [9.96, 7.77, 3.49], [8.99, 5.44, 3.81], [6.95, 6.93, 4.17], [8.04, 9.28, 5.36], [8.99, 6.94, 5.69], [11.04, 8.44, 6.03], [6.95, 6.94, 7.23], [9.0, 8.45, 7.57], [9.99, 6.12, 7.88], [11.04, 8.44, 9.12], [9.0, 9.94, 9.47], [8.04, 7.59, 9.76], [9.94, 6.16, 10.93], [9.06, 11.47, 11.35], [9.97, 9.08, 11.74], [7.97, 7.59, 13.35], [11.11, 6.64, 13.31], [9.03, 5.33, 13.28], [9.97, 9.04, 14.86], [9.1, 11.42, 15.28], [9.94, 6.09, 15.67], [8.08, 7.58, 16.82], [9.05, 9.9, 17.13], [11.08, 8.43, 17.5], [9.99, 6.07, 18.68], [9.03, 8.42, 19.01], [6.99, 6.92, 19.35], [11.06, 8.42, 20.54], [9.02, 6.92, 20.88], [8.06, 9.26, 21.21], [6.97, 6.92, 22.4], [9.01, 5.43, 22.76], [9.97, 7.76, 23.07], [8.11, 9.27, 24.2], [0.73, 6.32, 12.43]]}, "run_times": ["search for forms and paths on the learned potential PET-MAD (169 atoms): 3,443 s on 16 vCPUs (AMD EPYC).", "force constants on the learned potential PET-MAD, from which DFT's optimiser starts, 3 runs (169 atoms): 57 to 69 s each on 8 vCPUs (AMD EPYC, Intel Xeon).", "r²SCAN relaxations of forms, paths and saddles in the DFT code, 3 runs (169 atoms): 12 to 62 s each on one H100.", "search for forms and paths on the learned potential PET-MAD, 6 runs (97 to 169 atoms): 2 to 777 s each on 8 vCPUs (AMD EPYC).", "r²SCAN single point, with a search for lower electronic states, in the DFT code, 5 runs (168 to 169 atoms): 36 to 42 s each on one H100.", "PBEsol stresses of the perfect crystal, for its lattice, in the DFT code (6 atoms): 51 s on 16 vCPUs (AMD EPYC).", "PBEsol single point, with a search for lower electronic states, in the DFT code, 3 runs (168 to 169 atoms): 26 to 30 s each on one H100.", "RPBE stresses of the perfect crystal, for its lattice, in the DFT code (6 atoms): 49 s on 16 vCPUs (AMD EPYC).", "RPBE single point, with a search for lower electronic states, in the DFT code, 3 runs (168 to 169 atoms): 23 to 24 s each on one H100.", "r²SCAN relaxations of forms, paths and saddles in the DFT code, 2 runs (97 atoms): 258 to 275 s each on 8 vCPUs (AMD EPYC 9755).", "r²SCAN single point, with a search for lower electronic states, in the DFT code, 3 runs (96 to 97 atoms): 654 to 706 s each on 8 vCPUs (AMD EPYC, AMD EPYC 9755).", "PBEsol single point, with a search for lower electronic states, in the DFT code, 3 runs (96 to 97 atoms): 245 to 347 s each on 8 vCPUs (AMD EPYC 9755, Intel Xeon).", "RPBE single point, with a search for lower electronic states, in the DFT code, 3 runs (96 to 97 atoms): 241 to 378 s each on 8 vCPUs (AMD EPYC 9755, Intel Xeon)."]}